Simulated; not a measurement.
{"subject": "Segregation of Hf to the Σ19 (116)[1-10] symmetric tilt boundary of Mo (bcc)", "series": ["Guests at the Σ19 (116)[1-10] symmetric tilt boundary of Mo (bcc), in which the guest changes", "Hf at the grain boundaries of Mo (bcc), in which the boundary changes", "Hf at the Σ19 (116)[1-10] symmetric tilt boundary of bcc metals, in which the host changes"], "method": "Plane-wave PAW r²SCAN, at a cutoff of 450 eV, with no spin–orbit coupling, zero-point energy or entropy. The periodic cell has 108 sites and one guest for every 0.61 nm² of the boundary, 8.2 Å from its images. Its size is fixed, and its second boundary, whose atoms are held, is 14.1 Å away. The learned potential PET-MAD proposed forms at the boundary from 30 starts. r²SCAN relaxed 7 of those forms, mostly the likeliest to be lowest. The perfect crystal, in a cell of 128 sites, was searched likewise. The starts had the guest both on sites and in holes, and an atom that it replaces goes to the perfect crystal. A guest beside a vacancy wasn't tried, and a large one may lie lower there. Relaxations ran to 0.015 eV/Å, looser than the program's default, on 6 k-points with a Gaussian smearing of 0.25 eV. Each energy is a single point on 32 k-points, at a smearing of 0.15 eV, with a search for lower electronic states, extrapolated to no smearing. In those the program solves a few k-points and interpolates to the rest, which isn't its default, and the search's trials take a coarser mesh. The other cells' meshes are about as dense. The other methods are such single points on r²SCAN's lowest structures, scaled to their own volume of Mo: PBEsol (300 eV, lengths × 0.9932) and RPBE (300 eV, lengths × 1.008). Neighbours are an element's atoms up to 1.25 times as far as its nearest. A segregation energy is a form's energy less that of the guest's lowest form in the perfect crystal, so a negative one means that the boundary binds it. Whether the guest would dissolve or precipitate isn't tested.", "known_errors": "In our tests on 14 cases in metals, twice the area moved the lowest segregation energy by 0.04 eV on average (6% of the mean size, and at most 0.20 eV), and the change in the work of separation by 0.05 eV on average (5% of the mean size, and at most 0.39 eV). Harder searches on other potentials found a form over 0.05 eV lower, in the bulk or at the boundary, in none of 40 random cases, and on the faces in 1 of 40.", "lab_check": "This sort missed its lab check, of segregation energies in metals. Differences between guests' enthalpies in one metal were off by 0.43 eV, or 139% of their measured size. The median of three of our higher-energy boundaries stood for a polycrystal. Ours is the lowest site's energy at 0 K, while a measurement is made hot, and averages over many sites.", "clean_boundary": {"method": "r²SCAN", "crystal": "bcc", "sigma": 19, "disorientation_deg": 26.53, "energy_J_m2": 2.155, "excess_volume_A": 0.3, "work_of_separation_J_m2": 4.65, "roomiest_hole_radius_A": 2.23, "roomiest_hole_radius_in_the_bulk_A": 1.76, "repeat_in_coincidence_cells": 1, "found_by": "A search of 2,052 trials on interatomic potentials, ranked by the learned PET-MAD, varied the grains' slide, the boundary's number of atoms and its repeat, at the crystal's composition. r²SCAN relaxed the lowest candidates, and this is the lowest of those that ended soundly, or the simplest that ties with it. Another form lies within 3% of its energy."}, "in_the_perfect_crystal": [{"form": "in place of Mo", "r²SCAN": {"site_without_the_guest": {"neighbours": "14 Mo at a mean 2.91 Å", "Voronoi_volume_A3": 15.6}, "guest_to_neighbours_A": {"Mo": [2.78, 2.78, 2.78, 2.78, 2.78, 2.78, 2.78, 2.78, 3.16, 3.16, 3.16, 3.16, 3.16, 3.16]}, "guest_Voronoi_volume_A3": 16.3, "largest_move_of_the_host_A": 0.05, "guest_Bader_charge_e": 1.18}}], "at_the_boundary": [{"form": "on a site of Mo, whose atom it has pushed into a hole, 1.0 Å from the plane", "such_places_per_nm2": 3.27, "r²SCAN": {"site_without_the_guest": {"neighbours": "11 Mo at a mean 2.99 Å", "Voronoi_volume_A3": 19.6}, "guest_off_that_site_A": 0.51, "guest_to_neighbours_A": {"Mo": [2.74, 3.04, 3.06, 3.13, 3.13, 3.18, 3.18, 3.19, 3.19, 3.22, 3.22, 3.34, 3.37, 3.38, 3.38, 3.39, 3.39]}, "guest_Voronoi_volume_A3": 20.7, "largest_move_of_the_host_but_for_the_pushed_atom_A": 1.34, "guest_Bader_charge_e": 1.47, "segregation_energy_eV": -1.11}}, {"form": "in place of Mo, 1.0 Å from the plane (the roomiest site)", "such_places_per_nm2": 3.27, "r²SCAN": {"site_without_the_guest": {"neighbours": "11 Mo at a mean 2.99 Å", "Voronoi_volume_A3": 19.6}, "guest_off_that_site_A": 0.45, "guest_to_neighbours_A": {"Mo": [2.68, 2.96, 2.98, 3.09, 3.09, 3.1, 3.1, 3.16, 3.16, 3.25, 3.34, 3.34]}, "guest_Voronoi_volume_A3": 20.6, "largest_move_of_the_host_A": 0.19, "guest_Bader_charge_e": 1.39, "segregation_energy_eV": -1.08}}, {"form": "in place of Mo, 1.1 Å from the plane", "such_places_per_nm2": 3.27, "r²SCAN": {"site_without_the_guest": {"neighbours": "11 Mo at a mean 2.92 Å", "Voronoi_volume_A3": 18.3}, "guest_off_that_site_A": 0.61, "guest_to_neighbours_A": {"Mo": [2.68, 2.91, 3.02, 3.09, 3.09, 3.12, 3.12, 3.14, 3.14, 3.21, 3.3, 3.3]}, "guest_Voronoi_volume_A3": 20.6, "largest_move_of_the_host_A": 0.42, "guest_Bader_charge_e": 1.38, "segregation_energy_eV": -0.88}}, {"form": "in place of Mo, 0.5 Å from the plane", "such_places_per_nm2": 3.27, "r²SCAN": {"site_without_the_guest": {"neighbours": "14 Mo at a mean 2.96 Å", "Voronoi_volume_A3": 16.9}, "guest_to_neighbours_A": {"Mo": [2.83, 2.83, 2.86, 2.88, 2.88, 2.88, 2.95, 2.98, 3.09, 3.1, 3.16, 3.16, 3.28, 3.35]}, "guest_Voronoi_volume_A3": 18.1, "largest_move_of_the_host_A": 0.14, "guest_Bader_charge_e": 1.21, "segregation_energy_eV": -0.33}}, {"form": "in place of Mo, 3.1 Å from the plane", "such_places_per_nm2": 3.27, "r²SCAN": {"site_without_the_guest": {"neighbours": "13 Mo at a mean 2.89 Å", "Voronoi_volume_A3": 15.9}, "guest_off_that_site_A": 0.55, "guest_to_neighbours_A": {"Mo": [2.68, 2.8, 3.01, 3.04, 3.04, 3.04, 3.06, 3.07, 3.18, 3.18, 3.23, 3.23]}, "guest_Voronoi_volume_A3": 20.1, "largest_move_of_the_host_A": 1.14, "guest_Bader_charge_e": 1.31, "segregation_energy_eV": -0.18}}, {"form": "in place of Mo, 1.1 Å from the plane", "such_places_per_nm2": 3.27, "r²SCAN": {"site_without_the_guest": {"neighbours": "10 Mo at a mean 2.84 Å", "Voronoi_volume_A3": 16.5}, "guest_to_neighbours_A": {"Mo": [2.8, 2.8, 2.81, 2.81, 2.87, 2.87, 3.0, 3.02, 3.07, 3.07, 3.21, 3.21, 3.26, 3.34]}, "guest_Voronoi_volume_A3": 17.9, "largest_move_of_the_host_A": 0.18, "guest_Bader_charge_e": 1.2, "segregation_energy_eV": -0.15}}, {"form": "in place of Mo, 0.5 Å from the plane (the tightest site)", "such_places_per_nm2": 3.27, "r²SCAN": {"site_without_the_guest": {"neighbours": "11 Mo at a mean 2.75 Å", "Voronoi_volume_A3": 14.7}, "guest_off_that_site_A": 0.34, "guest_to_neighbours_A": {"Mo": [2.67, 2.67, 2.68, 2.72, 2.72, 2.75, 2.76, 2.83, 2.98, 3.24, 3.24]}, "guest_Voronoi_volume_A3": 16.7, "largest_move_of_the_host_A": 0.34, "guest_Bader_charge_e": 0.94, "segregation_energy_eV": 0.83}}], "lowest_form": {"segregation_energy_eV": {"r²SCAN": -1.11, "PBEsol": -1.16, "RPBE": -1.14}, "agreement": "The methods agree on the sign. In r²SCAN, PBEsol and RPBE the boundary binds the guest. They span 0.05 eV, or 4% of the largest."}, "cohesion": {"method": "The cell is parted at the weakest cut that was found for the clean boundary (others may be as weak) by 13 Å of vacuum, with a dipole correction, and relaxed. The change in the work of separation is the guest's energy on the faces less that in its lowest form at the boundary (Rice and Wang's measure), so a positive one strengthens it and a negative one embrittles it. This is ideal brittle parting, with no plasticity, and it matters only as far as the guest gathers there. r²SCAN relaxed 3 of the potential's forms on the faces.", "lab_check": "This sort passed its lab check, of the sign of a guest's effect on cohesion in metals. Most of those measurements are loose, and the size of the change is unchecked.", "with_the_guest_in_its_lowest_form_on_or_just_under_either_face": {"form": "in place of Mo, 0.2 Å beneath the outermost plane of a face", "r²SCAN": {"site_without_the_guest": {"neighbours": "5 Mo at a mean 2.67 Å"}, "guest_off_that_site_A": 0.35, "guest_to_neighbours_A": {"Mo": [2.79, 2.83, 2.83, 2.85, 3.17, 3.17, 3.21, 3.21, 3.27]}, "largest_move_of_the_host_A": 0.07, "guest_Bader_charge_e": 0.96, "change_in_work_function_eV": -0.01, "segregation_energy_eV": -0.82}, "change_in_work_of_separation_eV_per_guest": {"r²SCAN": 0.29, "PBEsol": 0.29, "RPBE": 0.36}, "at_this_coverage": {"r²SCAN": {"J_m2": 0.08, "percent_of_the_clean_work": 1.6}}, "agreement": "The methods agree on the sign. In r²SCAN, PBEsol and RPBE it raises the work of separation of the boundary. They span 0.07 eV, or 19% of the largest."}, "with_the_guest_left_where_that_cut_finds_it": {"form": "added, 0.6 Å beneath the outermost plane of a face, though open to the vacuum, on a site of Mo, whose atom it has pushed out", "r²SCAN": {"site_without_the_guest": {"neighbours": "8 Mo at a mean 2.81 Å"}, "guest_off_that_site_A": 0.38, "guest_to_neighbours_A": {"Mo": [2.8, 2.82, 2.85, 2.87, 2.93, 2.95, 3.1, 3.14, 3.15, 3.19, 3.36]}, "largest_move_of_the_host_but_for_the_pushed_atom_A": 0.33, "guest_Bader_charge_e": 1.2, "change_in_work_function_eV": 0.07, "segregation_energy_eV": -0.45}, "change_in_work_of_separation_eV_per_guest": {"r²SCAN": 0.67, "PBEsol": 0.71, "RPBE": 0.7}, "at_this_coverage": {"r²SCAN": {"J_m2": 0.18, "percent_of_the_clean_work": 3.8}}, "agreement": "The methods agree on the sign. In r²SCAN, PBEsol and RPBE it raises the work of this parting, which isn't the easiest. They span 0.04 eV, or 6% of the largest."}}, "structure": {"about": "The lowest form at the boundary, relaxed in r²SCAN, in Å, from the guest outwards. The boundary is normal to z.", "cell": [[4.456, 6.867, 0.0], [-4.456, 6.867, 0.0], [0.0, 0.0, 28.196]], "atoms": "Hf 0.00 0.00 0.00; Mo 0.00 -2.74 0.00; Mo 0.00 2.51 -1.72; Mo 0.00 2.53 1.72; Mo -2.12 2.29 0.01; Mo 2.12 2.29 0.01; Mo -2.16 0.36 -2.31; Mo 2.16 0.36 -2.31; Mo 2.15 0.39 2.32; Mo -2.16 0.39 2.32; Mo -3.22 0.02 0.00; Mo 3.22 0.01 0.00; Mo 0.00 -1.79 2.82; Mo 0.00 -1.83 -2.83; Mo -2.17 -2.16 1.43; Mo 2.17 -2.16 1.43; Mo 2.17 -2.18 -1.42; Mo -2.17 -2.18 -1.43; Mo 0.00 0.70 -3.77; Mo 0.00 0.74 3.78; Mo 0.00 4.44 0.00; Mo 0.00 -4.55 1.69; Mo 2.23 2.85 -3.27; Mo -2.23 2.85 -3.27; Mo 0.00 -4.58 -1.68; Mo 2.23 2.89 3.28; Mo -2.23 2.89 3.28; Mo 2.22 -1.44 4.35; Mo -2.22 -1.44 4.35; Mo 2.22 -1.49 -4.35; Mo -2.22 -1.49 -4.35; Mo 0.00 3.22 -4.80; Mo 0.00 5.08 -2.80; Mo 0.00 3.27 4.80; Mo 0.00 5.12 2.79; Mo 2.22 1.04 -5.32; Mo -2.22 1.04 -5.32; Mo 2.22 1.10 5.33; Mo -2.22 1.10 5.33; Mo 0.00 -1.08 5.83; Mo 0.00 -1.14 -5.84; Mo 0.00 -3.62 4.79; Mo 0.00 -3.68 -4.79; Mo 0.00 1.39 -6.83; Mo 0.00 1.46 6.82; Mo 0.00 -6.15 3.78; Mo 0.00 -6.19 -3.78; Mo 2.23 -3.23 6.34; Mo -2.23 -3.23 6.34; Mo 2.23 -3.30 -6.33; Mo -2.23 -3.30 -6.33; Mo 2.23 -0.77 -7.36; Mo -2.23 -0.77 -7.36; Mo 2.23 -0.69 7.38; Mo -2.23 -0.69 7.38; Mo 0.00 5.74 -5.83; Mo 0.00 5.80 5.82; Mo 0.00 -2.87 7.85; Mo 0.00 -2.95 -7.85; Mo 0.00 -5.41 6.82; Mo 0.00 -5.48 -6.83; Mo 0.00 3.93 -7.86; Mo 0.00 4.00 7.86; Mo 2.23 1.75 -8.35; Mo -2.23 1.75 -8.35; Mo 2.23 1.83 8.36; Mo -2.23 1.83 8.36; Mo 0.00 -0.34 8.88; Mo 0.00 -0.41 -8.90; Mo 2.23 -2.49 9.40; Mo -2.23 -2.49 9.40; Mo 2.23 -2.58 -9.38; Mo -2.23 -2.58 -9.38; Mo 0.00 2.17 9.82; Mo 0.00 2.10 -9.85; Mo 2.23 -0.06 -10.43; Mo -2.23 -0.06 -10.43; Mo 2.23 0.03 10.45; Mo -2.23 0.03 10.45; Mo 0.00 -4.70 9.82; Mo 0.00 -4.77 -9.85; Mo 0.00 6.46 -8.90; Mo 0.00 6.53 8.88; Mo 0.00 -2.10 10.91; Mo 0.00 -2.21 -10.91; Mo 2.23 2.44 -11.33; Mo -2.23 2.44 -11.32; Mo 2.23 2.53 11.32; Mo -2.23 2.53 11.32; Mo 0.00 4.66 -10.91; Mo 0.00 4.77 10.91; Mo 0.00 0.38 11.97; Mo 0.00 0.29 -12.01; Mo 2.23 -1.81 -12.44; Mo -2.23 -1.81 -12.44; Mo 2.23 -1.67 12.51; Mo -2.23 -1.67 12.51; Mo 0.00 2.89 12.68; Mo 0.00 2.80 -12.75; Mo 0.00 -3.97 12.68; Mo 0.00 -4.07 -12.75; Mo 0.00 -6.49 11.97; Mo 0.00 -6.58 -12.01; Mo 2.23 0.59 -13.60; Mo -2.23 0.59 -13.60; Mo 0.00 -1.53 14.07; Mo 2.23 3.16 14.06; Mo -2.23 3.16 14.06; Mo 0.00 5.33 14.07"}, "run_times": ["relaxations with the learned potential PET-MAD, which propose the guest's sites, 3 runs (108 to 128 atoms): 79 to 219 s each on 16 vCPUs (AMD EPYC, Intel Xeon).", "r²SCAN relaxation, 21 runs (107 to 129 atoms): 177 to 1,060 s each on 8 vCPUs (AMD EPYC, AMD EPYC 9755, Intel Xeon).", "r²SCAN single point, with a search for lower electronic states, in the DFT code, 11 runs (108 to 128 atoms): 340 to 1,230 s each on 16 vCPUs (AMD EPYC, Intel Xeon).", "r²SCAN single point, with a search for lower electronic states, in the DFT code (128 atoms): 34 s on one H100.", "PBEsol stresses of the perfect crystal, for its lattice, in the DFT code (1 atoms): 5 s on 16 vCPUs (AMD EPYC).", "PBEsol single point, with a search for lower electronic states, in the DFT code (128 atoms): 22 s on one H100.", "PBEsol single point, with a search for lower electronic states, in the DFT code (128 atoms): 144 s on 16 vCPUs (AMD EPYC).", "RPBE stresses of the perfect crystal, for its lattice, in the DFT code (1 atoms): 4 s on 16 vCPUs (AMD EPYC).", "RPBE single point, with a search for lower electronic states, in the DFT code (128 atoms): 16 s on one H100.", "RPBE single point, with a search for lower electronic states, in the DFT code (128 atoms): 100 s on 16 vCPUs (AMD EPYC).", "PBEsol single point, with a search for lower electronic states, in the DFT code, 5 runs (108 to 109 atoms): 562 to 1,743 s each on 8 vCPUs (AMD EPYC, Intel Xeon).", "RPBE single point, with a search for lower electronic states, in the DFT code, 5 runs (108 to 109 atoms): 561 to 1,029 s each on 8 vCPUs (AMD EPYC, AMD EPYC 9755, Intel Xeon).", "r²SCAN single point, with a search for lower electronic states, in the DFT code (108 atoms): 53 s on one H200."]}